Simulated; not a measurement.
{"series": "Ordered monolayers: R = undec-10-enyl; bare Ni(111); 5.50 molecules per nm²", "what_changes": "the head", "about": "These values are gathered from the members' own records, and the series may have further members that aren't given here. A pair of members is compared in the methods that have both. The methods disagree on it if two put it in opposite orders, each by more than any stated margin, and it's otherwise too close to tell if one is within that margin. Signs are counted likewise. A percentage is null where the mean size is within the margin. Agreement between methods doesn't show that they're right.", "quantities": [{"quantity": "the energy of the equation, per molecule, in eV", "methods_and_checks": ["Plane-wave PAW DFT in VASP 6.6.1, at 0 K with no vibrations. rev-vdW-DF2 relaxed the structures, and r²SCAN+rVV10, optB88-vdW and BEEF-vdW are single points on those. These calculations missed our marks against measured monolayers, as their changes of work function are off by 69 to 87%, mostly too negative, and their energies are unchecked. A second, harder search of 55 random layers found a packing over 0.1 eV lower for 3 of them, by up to 0.3 eV (16%). It moved their changes of work function, which depend strongly on the packing, by about 0.14 eV (12%) on average, and by up to 1.6 eV."], "members": [{"member": "R–COOH → RCOO* + ½ H₂", "note": "The layer's relaxation hadn't ended, at a largest force of 0.07 eV/Å.", "rev-vdW-DF2": -1.62, "r²SCAN+rVV10": -1.98, "optB88-vdW": -2.13, "BEEF-vdW": -1.11}, {"member": "R–SH → RS* + ½ H₂", "rev-vdW-DF2": -2.5, "r²SCAN+rVV10": -2.67, "optB88-vdW": -2.83, "BEEF-vdW": -1.84}], "agreement": {"margin": 0.1, "all methods": {"on_each_member's_sign": {"agree": 2, "disagree": 0}, "on_each_pair's_order": {"agree": 1, "disagree": 0}}, "r²SCAN+rVV10 against rev-vdW-DF2": {"on_each_member's_sign": {"agree": 2, "disagree": 0}, "on_each_pair's_order": {"agree": 1, "disagree": 0}, "mean_difference": -0.265, "mean_absolute_difference_as_percent_of_the_mean_size": 12.9, "mean_absolute_difference_in_changes_between_members_as_percent_of_their_mean_size": 21.6}, "optB88-vdW against rev-vdW-DF2": {"on_each_member's_sign": {"agree": 2, "disagree": 0}, "on_each_pair's_order": {"agree": 1, "disagree": 0}, "mean_difference": -0.42, "mean_absolute_difference_as_percent_of_the_mean_size": 20.4, "mean_absolute_difference_in_changes_between_members_as_percent_of_their_mean_size": 20.5}, "BEEF-vdW against rev-vdW-DF2": {"on_each_member's_sign": {"agree": 2, "disagree": 0}, "on_each_pair's_order": {"agree": 1, "disagree": 0}, "mean_difference": 0.585, "mean_absolute_difference_as_percent_of_the_mean_size": 28.4, "mean_absolute_difference_in_changes_between_members_as_percent_of_their_mean_size": 17.0}}}, {"quantity": "the change of work function, in eV", "methods_and_checks": ["Plane-wave PAW DFT in VASP 6.6.1, at 0 K with no vibrations. rev-vdW-DF2 relaxed the structures, and r²SCAN+rVV10, optB88-vdW and BEEF-vdW are single points on those. These calculations missed our marks against measured monolayers, as their changes of work function are off by 69 to 87%, mostly too negative, and their energies are unchecked. A second, harder search of 55 random layers found a packing over 0.1 eV lower for 3 of them, by up to 0.3 eV (16%). It moved their changes of work function, which depend strongly on the packing, by about 0.14 eV (12%) on average, and by up to 1.6 eV."], "members": [{"member": "R–COOH → RCOO* + ½ H₂", "note": "The layer's relaxation hadn't ended, at a largest force of 0.07 eV/Å.", "rev-vdW-DF2": -1.17, "r²SCAN+rVV10": -0.99, "optB88-vdW": -1.11, "BEEF-vdW": -0.96}, {"member": "R–SH → RS* + ½ H₂", "rev-vdW-DF2": -1.46, "r²SCAN+rVV10": -1.28, "optB88-vdW": -1.42, "BEEF-vdW": -1.25}], "agreement": {"margin": 0.3, "all methods": {"on_each_member's_sign": {"agree": 2, "disagree": 0}, "on_each_pair's_order": {"agree": 0, "disagree": 0, "too_close_to_tell": 1}}, "r²SCAN+rVV10 against rev-vdW-DF2": {"on_each_member's_sign": {"agree": 2, "disagree": 0}, "on_each_pair's_order": {"agree": 0, "disagree": 0, "too_close_to_tell": 1}, "mean_difference": 0.18, "mean_absolute_difference_as_percent_of_the_mean_size": 13.7, "mean_absolute_difference_in_changes_between_members_as_percent_of_their_mean_size": null}, "optB88-vdW against rev-vdW-DF2": {"on_each_member's_sign": {"agree": 2, "disagree": 0}, "on_each_pair's_order": {"agree": 0, "disagree": 0, "too_close_to_tell": 1}, "mean_difference": 0.05, "mean_absolute_difference_as_percent_of_the_mean_size": 3.8, "mean_absolute_difference_in_changes_between_members_as_percent_of_their_mean_size": null}, "BEEF-vdW against rev-vdW-DF2": {"on_each_member's_sign": {"agree": 2, "disagree": 0}, "on_each_pair's_order": {"agree": 0, "disagree": 0, "too_close_to_tell": 1}, "mean_difference": 0.21, "mean_absolute_difference_as_percent_of_the_mean_size": 16.0, "mean_absolute_difference_in_changes_between_members_as_percent_of_their_mean_size": null}}}]}